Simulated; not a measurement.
{"subject": "Diffusion of Si along the Σ3 (112)[1-10] symmetric tilt boundary of Rh (fcc)", "series": ["Solutes and the host's own atoms diffusing along the Σ3 (112)[1-10] symmetric tilt boundary of Rh (fcc), in which the moving element changes", "Diffusion of Si along grain boundaries of Rh (fcc), in which the boundary changes", "Diffusion of Si along the Σ3 (112)[1-10] symmetric tilt boundary of metals, in which the host changes"], "method": "Plane-wave PAW r²SCAN, at a cutoff of 450 eV, with no spin–orbit coupling, zero-point energy, tunnelling or entropy. The periodic cell has 128 sites and one defect, 8.5 Å from its images. Its size is fixed, as are the atoms at its second boundary, 12.6 Å away. The perfect crystal's cell has 108 sites, and meshes that are about as dense. A learned potential proposed the defect's forms and the hops between them, some of several atoms at once, within about 4.5 Å of the boundary. An optimiser of ours then relaxed on r²SCAN's forces the forms that might be lowest, and the forms and saddles of the lowest routes, aiming at 0.03 eV/Å, on 5 k-points and with a Gaussian smearing of 0.25 eV. Those runs had no spin. Hops in which atoms pass from site to site in a ring round the cell were left out. Each relaxed hop was traced from end to end, in steps that move no atom by more than about 1 Å, so a short one may have no points but its ends and its top. No frequencies were calculated. Each energy is a single point on 33 k-points, with a search for lower electronic states, extrapolated from a smearing of 0.15 eV. There the program solves a few k-points and interpolates to the rest, and the search's trials take a coarser mesh. The other methods are such single points on r²SCAN's deciding structures, on 33 k-points, scaled to their own volume of Rh: PBEsol (360 eV, lengths × 0.9943) and RPBE (360 eV, lengths × 1.0142). Lengths, charges and moments are r²SCAN's. A route is a chain of hops that carries Si on without end, at least partly along the named direction, and its migration barrier is its highest point over that defect's lowest form. A guest and its vacancy or extra atom travel together, within about half the cell's width, so routes on which they part are left out. Each activation energy counts from the lowest state in its own cell, so where the boundary binds the mover it can have a higher one than the crystal and still carry more. An activation energy adds the cost of forming that defect from the lowest state of Si in the same cell, with the host's atoms taken from or given to the perfect crystal.", "known_errors": "In random cases without a gap, a second search, twice as hard and on another potential, changed the easiest direction's value by 0.03 eV on average (2% of the mean value), and by over 0.1 eV in 4 of 32, and the other direction's by 0.02 eV on average (1% of the mean value), and by over 0.1 eV in 3 of 32. In tests, mostly of metals' grain boundaries, a new search in a cell of about twice the area changed the easiest direction's value by 0.15 eV on average (8% of the mean value), and by over 0.1 eV in 7 of 12, and the other direction's by 0.13 eV on average (6% of the mean value), and by over 0.1 eV in 3 of 11. One ordered boundary or interface at 0 K isn't a real one, which is more disordered and has many routes.", "lab_check": "This sort missed its lab check, of activation energies in metals. Differences between guests in one metal were off by 0.41 eV, or 148% of their measured size. Differences between metals' self-diffusion were off by 0.50 eV, or 54% of their measured size. Most guests' measurements are of the triple product, which includes segregation, and were compared with the route's top over the guest in the perfect crystal. The median of three of our higher-energy boundaries stood for a polycrystal. Each was taken in its easiest direction, though a real polycrystal needs the harder ones too.", "clean_boundary": {"method": "r²SCAN", "crystal": "fcc", "sigma": 3, "disorientation_deg": 60.0, "energy_J_m2": 0.969, "excess_volume_A": 0.21, "work_of_separation_J_m2": 4.25, "roomiest_hole_radius_A": 2.03, "roomiest_hole_radius_in_the_bulk_A": 1.9, "repeat_in_coincidence_cells": 1, "found_by": "A search of 2,551 trials on interatomic potentials, ranked by the learned PET-MAD, varied the grains' slide, the boundary's number of atoms and its repeat, at the crystal's composition. r²SCAN relaxed the lowest candidates, and this is the lowest of those that ended soundly, or the simplest that ties with it."}, "in_the_perfect_crystal": [{"defect": "Si on a site", "searched": {"PET-MAD": {"starts": 5, "forms": 1}, "r²SCAN": {"forms": 1}}, "forms": [{"form": "A", "Si": {"neighbours_A": {"Rh": [2.66, 2.66, 2.66, 2.66, 2.66, 2.66, 2.66, 2.66, 2.66, 2.66, 2.66, 2.66]}, "next_atom_beyond_those_A": 3.8, "Voronoi_volume_A3": 13.3, "from_the_nearest_Rh_site_A": 0.0, "Bader_charge_e": 0.66}, "over_the_lowest_form_eV": {"r²SCAN": 0.0}}], "lowest_form_over_the_lowest_state_of_Si_here_eV": {"r²SCAN": 0.0, "PBEsol": 0.0, "RPBE": 0.0}}, {"defect": "Si in place of Rh, with one Rh vacancy", "searched": {"PET-MAD": {"starts": 20, "forms": 5, "paths": 9}, "r²SCAN": {"forms": 1, "paths": 2}}, "forms": [{"form": "A", "Si": {"neighbours_A": {"Rh": [2.6, 2.6, 2.6, 2.6, 2.66, 2.66, 2.68, 2.68, 2.68, 2.68, 2.69]}, "next_atom_beyond_those_A": 3.75, "Voronoi_volume_A3": 14.1, "from_the_nearest_Rh_site_A": 0.04, "Bader_charge_e": 0.65}, "emptiest_Rh_site_before_it_was_emptied": {"neighbours_A": {"Rh": [2.69, 2.69, 2.69, 2.69, 2.69, 2.69, 2.69, 2.69, 2.69, 2.69, 2.69, 2.69]}, "next_atom_beyond_those_A": 3.8, "Voronoi_volume_A3": 13.7}, "nearest_atom_to_that_site_now_A": 2.61, "Si_to_that_A": 2.65, "over_the_lowest_form_eV": {"r²SCAN": 0.0}}], "lowest_form_over_the_lowest_state_of_Si_here_eV": {"r²SCAN": 1.71, "PBEsol": 1.93, "RPBE": 1.59}, "main_hops": [{"hop": 1, "between_forms": ["A", "A"], "atoms_that_move_A": [["Si", 2.61]], "Si_at_the_top": {"neighbours_A": {"Rh": [2.32, 2.32, 2.32, 2.32]}, "next_atom_beyond_those_A": 2.96, "Voronoi_volume_A3": 16.3, "Bader_charge_e": 1.23}, "top_over_its_two_ends_eV": {"r²SCAN": [0.42, 0.42]}, "top_over_the_lowest_form_eV": {"r²SCAN": 0.42}}, {"hop": 2, "between_forms": ["A", "A"], "atoms_that_move_A": [["Rh", 2.55]], "Rh_at_the_top": {"neighbours_A": {"Si": [2.28], "Rh": [2.44, 2.51, 2.71, 2.71, 2.72]}, "next_atom_beyond_those_A": 3.19, "Voronoi_volume_A3": 17.2, "Bader_charge_e": -0.29}, "top_over_its_two_ends_eV": {"r²SCAN": [1.15, 1.15]}, "top_over_the_lowest_form_eV": {"r²SCAN": 1.15}}], "lowest_route_in_any_direction": {"hops_in_a_repeat": 4, "repeat_A": 2.69, "highest_hop": 2, "migration_barrier_eV": {"r²SCAN": 1.15, "PBEsol": 1.31, "RPBE": 1.03}}}, {"defect": "Si as an interstitial, or on a site beside an interstitial Rh atom", "not_calculated": "The learned potential put this defect's forms, and any routes that it found, over 1 eV above another's."}], "at_the_boundary": [{"defect": "Si on a site", "searched": {"PET-MAD": {"starts": 22, "forms": 6}, "r²SCAN": {"forms": 2}}, "forms": [{"form": "A", "Si": {"height_A": 1.4, "neighbours_A": {"Rh": [2.52, 2.52, 2.57, 2.57, 2.58, 2.58, 2.6, 2.62, 2.62, 2.74, 2.74]}, "next_atom_beyond_those_A": 3.66, "Voronoi_volume_A3": 13.0, "from_the_nearest_Rh_site_A": 0.06, "Bader_charge_e": 0.73}, "over_the_lowest_form_eV": {"r²SCAN": 0.0}}], "lowest_form_over_the_lowest_state_of_Si_here_eV": {"r²SCAN": 0.0, "PBEsol": 0.0, "RPBE": 0.0}}, {"defect": "Si in place of Rh, with one Rh vacancy", "searched": {"PET-MAD": {"starts": 148, "forms": 117, "paths": 205}, "r²SCAN": {"forms": 8, "paths": 10, "further_tops_looked_at": 2}}, "forms": [{"form": "A", "Si": {"height_A": 1.45, "neighbours_A": {"Rh": [2.46, 2.48, 2.5, 2.5, 2.51, 2.57, 2.58, 2.62, 2.62, 2.72]}, "next_atom_beyond_those_A": 3.56, "Voronoi_volume_A3": 12.9, "from_the_nearest_Rh_site_A": 0.14, "Bader_charge_e": 0.8}, "emptiest_Rh_site_before_it_was_emptied": {"height_A": 1.35, "neighbours_A": {"Rh": [2.59, 2.59, 2.64, 2.64, 2.64, 2.66, 2.66, 2.67, 2.67, 2.69, 2.69]}, "next_atom_beyond_those_A": 3.71, "Voronoi_volume_A3": 13.8}, "nearest_atom_to_that_site_now_A": 2.35, "Si_to_that_A": 2.71, "over_the_lowest_form_eV": {"r²SCAN": 0.0}}, {"form": "B", "Si": {"height_A": 1.4, "neighbours_A": {"Rh": [2.52, 2.53, 2.54, 2.55, 2.56, 2.57, 2.63, 2.64, 2.69, 2.75]}, "next_atom_beyond_those_A": 3.66, "Voronoi_volume_A3": 14.3, "from_the_nearest_Rh_site_A": 0.05, "Bader_charge_e": 0.69}, "emptiest_Rh_site_before_it_was_emptied": {"height_A": 0.53, "neighbours_A": {"Rh": [2.59, 2.59, 2.64, 2.64, 2.65, 2.65, 2.66, 2.69, 2.69, 2.72]}, "next_atom_beyond_those_A": 3.46, "Voronoi_volume_A3": 14.6}, "nearest_atom_to_that_site_now_A": 2.49, "Si_to_that_A": 2.66, "over_the_lowest_form_eV": {"r²SCAN": 0.36}}, {"form": "C", "Si": {"height_A": 1.39, "neighbours_A": {"Rh": [2.42, 2.54, 2.55, 2.57, 2.59, 2.61, 2.61, 2.61, 2.67, 2.8]}, "next_atom_beyond_those_A": 3.65, "Voronoi_volume_A3": 14.1, "from_the_nearest_Rh_site_A": 0.08, "Bader_charge_e": 0.74}, "emptiest_Rh_site_before_it_was_emptied": {"height_A": 0.53, "neighbours_A": {"Rh": [2.59, 2.59, 2.64, 2.64, 2.65, 2.65, 2.66, 2.69, 2.69, 2.72]}, "next_atom_beyond_those_A": 3.46, "Voronoi_volume_A3": 14.6}, "nearest_atom_to_that_site_now_A": 2.5, "Si_to_that_A": 2.57, "over_the_lowest_form_eV": {"r²SCAN": 0.38}}, {"form": "D", "Si": {"height_A": 1.37, "neighbours_A": {"Rh": [2.5, 2.52, 2.57, 2.57, 2.57, 2.58, 2.6, 2.61, 2.63, 2.74, 2.76]}, "next_atom_beyond_those_A": 3.67, "Voronoi_volume_A3": 13.0, "from_the_nearest_Rh_site_A": 0.03, "Bader_charge_e": 0.73}, "emptiest_Rh_site_before_it_was_emptied": {"height_A": 1.97, "neighbours_A": {"Rh": [2.66, 2.67, 2.67, 2.69, 2.69, 2.69, 2.69, 2.72, 2.72, 2.72, 2.77]}, "next_atom_beyond_those_A": 3.74, "Voronoi_volume_A3": 14.8}, "nearest_atom_to_that_site_now_A": 2.55, "Si_to_that_A": 3.77, "over_the_lowest_form_eV": {"r²SCAN": 0.41}}, {"form": "E", "Si": {"height_A": 0.53, "neighbours_A": {"Rh": [2.42, 2.5, 2.58, 2.59, 2.6, 2.61, 2.62, 2.68, 2.71]}, "next_atom_beyond_those_A": 3.36, "Voronoi_volume_A3": 14.5, "from_the_nearest_Rh_site_A": 0.06, "Bader_charge_e": 0.71}, "emptiest_Rh_site_before_it_was_emptied": {"height_A": 1.35, "neighbours_A": {"Rh": [2.59, 2.59, 2.64, 2.64, 2.64, 2.66, 2.66, 2.67, 2.67, 2.69, 2.69]}, "next_atom_beyond_those_A": 3.71, "Voronoi_volume_A3": 13.8}, "nearest_atom_to_that_site_now_A": 2.31, "Si_to_that_A": 2.56, "over_the_lowest_form_eV": {"r²SCAN": 0.47}}], "lowest_form_over_the_lowest_state_of_Si_here_eV": {"r²SCAN": 1.28, "PBEsol": 1.43, "RPBE": 1.17}, "main_hops": [{"hop": 1, "between_forms": ["C", "E"], "atoms_that_move_A": [["Si", 2.55]], "Si_at_the_top": {"height_A": 0.48, "neighbours_A": {"Rh": [2.28, 2.36, 2.39, 2.64, 2.72, 2.72]}, "next_atom_beyond_those_A": 3.21, "Voronoi_volume_A3": 16.2, "Bader_charge_e": 1.0}, "top_over_its_two_ends_eV": {"r²SCAN": [0.44, 0.35]}, "top_over_the_lowest_form_eV": {"r²SCAN": 0.82}}, {"hop": 2, "between_forms": ["A", "A"], "atoms_that_move_A": [["Si", 2.72]], "Si_at_the_top": {"height_A": 1.4, "neighbours_A": {"Rh": [2.25, 2.26, 2.28, 2.44, 2.76, 2.76]}, "next_atom_beyond_those_A": 3.37, "Voronoi_volume_A3": 16.0, "Bader_charge_e": 1.4}, "top_over_its_two_ends_eV": {"r²SCAN": [0.85, 0.85]}, "top_over_the_lowest_form_eV": {"r²SCAN": 0.85}}, {"hop": 3, "between_forms": ["A", "B"], "atoms_that_move_A": [["Rh", 2.29]], "Rh_at_the_top": {"height_A": 0.84, "neighbours_A": {"Si": [2.35], "Rh": [2.51, 2.58, 2.6, 2.8, 2.83, 2.94, 3.04]}, "next_atom_beyond_those_A": 3.13, "Voronoi_volume_A3": 17.1, "Bader_charge_e": -0.18}, "top_over_its_two_ends_eV": {"r²SCAN": [0.88, 0.52]}, "top_over_the_lowest_form_eV": {"r²SCAN": 0.88}}, {"hop": 4, "between_forms": ["one that isn't listed", "one that isn't listed"], "atoms_that_move_A": [["Rh", 2.57]], "Rh_at_the_top": {"height_A": 1.66, "neighbours_A": {"Si": [2.38], "Rh": [2.61, 2.65, 2.7, 2.73, 2.89, 2.95, 3.03]}, "next_atom_beyond_those_A": 3.15, "Voronoi_volume_A3": 17.9, "Bader_charge_e": -0.13}, "top_over_the_lowest_form_eV": {"r²SCAN": 0.9}}, {"hop": 5, "between_forms": ["B", "D"], "atoms_that_move_A": [["Rh", 2.64]], "Rh_at_the_top": {"height_A": 0.97, "neighbours_A": {"Rh": [2.52, 2.56, 2.6, 2.77, 2.78, 2.81, 3.01, 3.12, 3.16], "Si": [2.87]}, "next_atom_beyond_those_A": 3.3, "Voronoi_volume_A3": 17.5, "Bader_charge_e": 0.06}, "top_over_its_two_ends_eV": {"r²SCAN": [0.58, 0.53]}, "top_over_the_lowest_form_eV": {"r²SCAN": 0.94}}], "lowest_route_along_[1-10]": {"hops_in_a_repeat": 14, "repeat_A": {"[1-10]": 2.69, "[11-1]": 0.0}, "highest_hop": 4, "migration_barrier_eV": {"r²SCAN": 0.9, "PBEsol": 1.02, "RPBE": 0.81}}, "lowest_route_along_[11-1]": {"hops_in_a_repeat": 12, "repeat_A": {"[1-10]": 0.0, "[11-1]": 6.58}, "highest_hop": 5, "migration_barrier_eV": {"r²SCAN": 0.94, "PBEsol": 0.98, "RPBE": 0.85}}}, {"defect": "Si as an interstitial, or on a site beside an interstitial Rh atom", "searched": {"PET-MAD": {"starts": 133, "forms": 24, "paths": 157}, "r²SCAN": {"forms": 5, "paths": 5, "further_tops_looked_at": 3}}, "forms": [{"form": "A", "Si": {"height_A": 0.5, "neighbours_A": {"Rh": [2.22, 2.23, 2.23, 2.35, 2.35, 2.38, 2.38]}, "next_atom_beyond_those_A": 2.73, "Voronoi_volume_A3": 10.8, "from_the_nearest_Rh_site_A": 1.97, "Bader_charge_e": 1.65}, "over_the_lowest_form_eV": {"r²SCAN": 0.0}}, {"form": "B", "Si": {"height_A": 1.83, "neighbours_A": {"Rh": [2.2, 2.31, 2.31, 2.34, 2.34]}, "next_atom_beyond_those_A": 2.72, "Voronoi_volume_A3": 11.9, "from_the_nearest_Rh_site_A": 0.63, "Bader_charge_e": 1.54}, "Rh_atom_farthest_off_a_site": {"height_A": 0.06, "neighbours_A": {"Si": [2.2], "Rh": [2.45, 2.45, 2.58, 2.58, 2.63, 2.63, 2.73]}, "next_atom_beyond_those_A": 2.99, "Voronoi_volume_A3": 13.1, "from_the_nearest_Rh_site_A": 1.57}, "Si_to_that_A": 2.2, "host_atoms_well_off_their_sites": 1, "over_the_lowest_form_eV": {"r²SCAN": 1.31}}, {"form": "C", "Si": {"height_A": 1.42, "neighbours_A": {"Rh": [2.38, 2.38, 2.5, 2.51, 2.54, 2.56, 2.59, 2.7, 2.71, 2.79, 2.79]}, "next_atom_beyond_those_A": 3.64, "Voronoi_volume_A3": 12.4, "from_the_nearest_Rh_site_A": 0.1, "Bader_charge_e": 0.94}, "Rh_atom_farthest_off_a_site": {"height_A": 0.67, "neighbours_A": {"Rh": [2.33, 2.35, 2.37, 2.5, 2.52, 2.53, 2.59, 2.67, 2.76]}, "next_atom_beyond_those_A": 3.38, "Voronoi_volume_A3": 12.5, "from_the_nearest_Rh_site_A": 1.9}, "Si_to_that_A": 3.89, "host_atoms_well_off_their_sites": 1, "over_the_lowest_form_eV": {"r²SCAN": 2.19}}], "lowest_form_over_the_lowest_state_of_Si_here_eV": {"r²SCAN": 0.37, "PBEsol": 0.54, "RPBE": 0.28}, "main_hops": [{"hop": 1, "between_forms": ["A", "A"], "atoms_that_move_A": [["Si", 2.69]], "Si_at_the_top": {"height_A": 0.37, "neighbours_A": {"Rh": [2.13, 2.21, 2.23, 2.31, 2.32]}, "next_atom_beyond_those_A": 3.13, "Voronoi_volume_A3": 12.8, "Bader_charge_e": 1.81}, "top_over_its_two_ends_eV": {"r²SCAN": [1.41, 1.41]}, "top_over_the_lowest_form_eV": {"r²SCAN": 1.41}}, {"hop": 2, "between_forms": ["A", "one that isn't listed"], "atoms_that_move_A": [["Si", 2.28], ["Rh", 1.62]], "Si_at_the_top": {"height_A": 1.61, "neighbours_A": {"Rh": [2.19, 2.2, 2.36, 2.48, 2.57]}, "next_atom_beyond_those_A": 2.81, "Voronoi_volume_A3": 13.6, "Bader_charge_e": 1.46}, "top_over_the_lowest_form_eV": {"r²SCAN": 2.2}}, {"hop": 3, "between_forms": ["A", "C"], "atoms_that_move_A": [["Rh", 2.17], ["Si", 2.03], ["Rh", 1.91]], "Si_at_the_top": {"height_A": 1.29, "neighbours_A": {"Rh": [2.29, 2.33, 2.46, 2.46, 2.47, 2.53, 2.59, 2.61, 2.86]}, "next_atom_beyond_those_A": 2.96, "Voronoi_volume_A3": 12.3, "Bader_charge_e": 1.16}, "top_over_its_two_ends_eV": {"r²SCAN": [2.28, 0.09]}, "top_over_the_lowest_form_eV": {"r²SCAN": 2.28}}, {"hop": 4, "between_forms": ["B", "C"], "atoms_that_move_A": [["Rh", 2.28], ["Rh", 2.25], ["Rh", 0.98]], "Rh_at_the_top": {"height_A": 0.4, "neighbours_A": {"Si": [2.3], "Rh": [2.42, 2.42, 2.47, 2.6, 2.7, 2.71, 2.86]}, "next_atom_beyond_those_A": 3.16, "Voronoi_volume_A3": 14.1, "Bader_charge_e": -0.32}, "top_over_its_two_ends_eV": {"r²SCAN": [1.0, 0.13]}, "top_over_the_lowest_form_eV": {"r²SCAN": 2.32}}], "lowest_route_along_[1-10]": {"hops_in_a_repeat": 1, "repeat_A": {"[1-10]": 2.69, "[11-1]": 0.0}, "highest_hop": 1, "migration_barrier_eV": {"r²SCAN": 1.41, "PBEsol": 1.4, "RPBE": 1.27}}, "lowest_route_along_[11-1]": {"hops_in_a_repeat": 8, "repeat_A": {"[1-10]": 0.0, "[11-1]": 6.58}, "highest_hop": 4, "migration_barrier_eV": {"r²SCAN": 2.32, "PBEsol": 2.4, "RPBE": 2.16}}}], "result": {"in the perfect crystal": {"carried_in_r²SCAN_by": "Si in place of Rh, with one Rh vacancy", "activation_energy_eV": {"r²SCAN": 2.86, "PBEsol": 3.24, "RPBE": 2.62}}, "along [1-10]": {"carried_in_r²SCAN_by": "Si as an interstitial, or on a site beside an interstitial Rh atom", "activation_energy_eV": {"r²SCAN": 1.78, "PBEsol": 1.94, "RPBE": 1.55}}, "along [11-1]": {"carried_in_r²SCAN_by": "Si in place of Rh, with one Rh vacancy", "activation_energy_eV": {"r²SCAN": 2.21, "PBEsol": 2.41, "RPBE": 2.02}}, "segregation_energy_eV_negative_if_bound": {"r²SCAN": -0.41, "PBEsol": -0.42, "RPBE": -0.4}, "easiest_top_over_the_lowest_state_in_the_perfect_crystal_eV": {"r²SCAN": 1.37, "PBEsol": 1.52, "RPBE": 1.15}, "easiest_direction_less_the_perfect_crystal_eV": {"r²SCAN": -1.08, "PBEsol": -1.3, "RPBE": -1.07}, "agreement": "The methods agree on the sign. In r²SCAN, PBEsol and RPBE the activation energy is lower along the boundary. They span 0.23 eV, or 18% of the largest.", "with_the_segregation_energy_counted": {"about": "That difference plus the segregation energy is the change in the activation energy of the flux of Si, while it's dilute and in equilibrium with the perfect crystal. A strongly bound one soon fills its sites, and then gains less.", "easiest_direction_less_the_perfect_crystal_eV": {"r²SCAN": -1.49, "PBEsol": -1.72, "RPBE": -1.47}, "agreement": "The methods agree on the sign. In r²SCAN, PBEsol and RPBE that flux has a lower activation energy along the boundary. They span 0.25 eV, or 15% of the largest."}, "log10_rates": {"about": "The common logarithm of (kT/h) exp(−E/kT), per second, with that activation energy as E. The prefactor is assumed, and entropies and correlation are left out, so it may be off by a few powers of ten.", "at_100_C": {"easiest direction": {"r²SCAN": -11.2, "PBEsol": -13.3, "RPBE": -8.0, "spread": 5.3}, "perfect crystal": {"r²SCAN": -25.7, "PBEsol": -30.9, "RPBE": -22.5, "spread": 8.4}}, "at_400_C": {"easiest direction": {"r²SCAN": -0.2, "PBEsol": -1.4, "RPBE": 1.5, "spread": 2.9}, "perfect crystal": {"r²SCAN": -8.3, "PBEsol": -11.1, "RPBE": -6.5, "spread": 4.6}}}}, "structures": {"of": "Si as an interstitial, or on a site beside an interstitial Rh atom, at the boundary, relaxed in r²SCAN", "cell_A": [[5.3749, 6.5829, 0.0], [-5.3749, 6.5829, 0.0], [0.0, 0.0, 25.2378]], "boundary_at_z_A": 12.62, "symbols": "Rh Rh Rh Rh Rh Rh Rh Rh Rh Rh Rh Rh Rh Rh Rh Rh Rh Rh Rh Rh Rh Rh Rh Rh Rh Rh Rh Rh Rh Rh Rh Rh Rh Rh Rh Rh Rh Rh Rh Rh Rh Rh Rh Rh Rh Rh Rh Rh Rh Rh Rh Rh Rh Rh Rh Rh Rh Rh Rh Rh Rh Rh Rh Rh Rh Rh Rh Rh Rh Rh Rh Rh Rh Rh Rh Rh Rh Rh Rh Rh Rh Rh Rh Rh Rh Rh Rh Rh Rh Rh Rh Rh Rh Rh Rh Rh Rh Rh Rh Rh Rh Rh Rh Rh Rh Rh Rh Rh Rh Rh Rh Rh Rh Rh Rh Rh Rh Rh Rh Rh Rh Rh Rh Rh Rh Rh Rh Rh Si", "lowest_form_A": [[-2.02, 8.16, 0.53], [-0.67, 12.62, 1.35], [-2.02, 10.4, 1.97], [-2.02, 7.1, 23.27], [-0.67, 9.33, 23.89], [-2.02, 11.45, 24.7], [0.67, 1.58, 0.53], [2.02, 6.04, 1.35], [0.67, 3.81, 1.97], [0.67, 0.52, 23.27], [2.02, 2.74, 23.89], [0.67, 4.87, 24.7], [0.67, 8.16, 0.53], [2.02, 12.62, 1.35], [0.67, 10.4, 1.97], [0.67, 7.1, 23.27], [2.02, 9.33, 23.89], [0.67, 11.45, 24.7], [3.36, 8.16, 0.53], [4.7, 12.62, 1.35], [3.36, 10.4, 1.97], [3.36, 7.1, 23.27], [4.7, 9.33, 23.89], [3.36, 11.45, 24.7], [-0.67, 8.23, 2.81], [-2.02, 12.61, 3.62], [-0.67, 10.42, 4.32], [-2.02, 8.24, 5.13], [-0.66, 12.63, 5.9], [-2.01, 10.43, 6.63], [-0.67, 8.24, 7.45], [-1.99, 12.64, 8.18], [-0.67, 10.45, 8.94], [-2.04, 8.25, 9.77], [-0.65, 12.67, 10.63], [-2.0, 10.43, 11.22], [-0.71, 8.38, 12.15], [-0.67, 11.57, 13.16], [-2.03, 7.13, 14.01], [-0.7, 9.38, 14.65], [-2.02, 11.53, 15.48], [-0.7, 7.13, 16.34], [-2.02, 9.33, 17.0], [-0.67, 11.52, 17.8], [-2.03, 7.13, 18.61], [-0.67, 9.33, 19.31], [-2.01, 11.52, 20.11], [-0.67, 7.12, 20.92], [-2.02, 9.31, 21.61], [-0.67, 11.52, 22.44], [2.02, 1.65, 2.8], [0.67, 6.03, 3.63], [2.02, 3.84, 4.32], [0.67, 1.66, 5.13], [2.02, 6.05, 5.92], [0.67, 3.84, 6.63], [2.01, 1.66, 7.44], [0.67, 6.06, 8.21], [2.02, 3.86, 8.93], [0.67, 1.66, 9.79], [2.13, 6.01, 10.48], [0.67, 3.85, 11.24], [2.02, 1.73, 12.09], [2.09, 4.9, 13.19], [0.67, 0.54, 13.97], [2.0, 2.74, 14.65], [0.67, 4.93, 15.5], [2.01, 0.55, 16.29], [0.67, 2.74, 17.0], [2.02, 4.93, 17.81], [0.67, 0.54, 18.6], [2.01, 2.75, 19.32], [0.67, 4.94, 20.11], [2.01, 0.54, 20.93], [0.67, 2.73, 21.61], [2.02, 4.94, 22.43], [2.02, 8.23, 2.81], [0.67, 12.61, 3.62], [2.01, 10.42, 4.32], [0.67, 8.24, 5.13], [2.0, 12.63, 5.9], [0.67, 10.43, 6.64], [2.01, 8.24, 7.45], [0.67, 12.64, 8.25], [2.01, 10.45, 8.94], [0.67, 8.25, 9.79], [1.99, 12.67, 10.63], [0.67, 10.45, 11.24], [2.05, 8.38, 12.15], [2.01, 11.57, 13.16], [0.67, 7.26, 14.19], [2.04, 9.38, 14.65], [0.67, 11.53, 15.46], [2.04, 7.13, 16.34], [0.67, 9.33, 16.99], [2.01, 11.52, 17.8], [0.67, 7.13, 18.61], [2.02, 9.33, 19.31], [0.67, 11.52, 20.11], [2.02, 7.12, 20.92], [0.67, 9.31, 21.61], [2.02, 11.52, 22.44], [4.7, 8.23, 2.8], [3.36, 12.61, 3.62], [4.7, 10.42, 4.32], [3.36, 8.24, 5.13], [4.7, 12.63, 5.92], [3.35, 10.43, 6.63], [4.7, 8.24, 7.44], [3.33, 12.64, 8.18], [4.7, 10.45, 8.93], [3.38, 8.25, 9.77], [4.58, 12.6, 10.48], [3.34, 10.43, 11.22], [4.7, 8.32, 12.09], [4.62, 11.48, 13.19], [3.37, 7.13, 14.01], [4.71, 9.33, 14.65], [3.36, 11.52, 15.48], [4.71, 7.14, 16.3], [3.36, 9.33, 17.0], [4.7, 11.52, 17.81], [3.37, 7.13, 18.62], [4.7, 9.33, 19.31], [3.36, 11.52, 20.11], [4.7, 7.12, 20.93], [3.36, 9.31, 21.61], [4.7, 11.52, 22.43], [0.67, 6.43, 12.12]], "top_of_the_easiest_route_A": [[-2.02, 8.16, 0.53], [-0.67, 12.62, 1.35], [-2.02, 10.4, 1.97], [-2.02, 7.1, 23.27], [-0.67, 9.33, 23.89], [-2.02, 11.45, 24.7], [0.67, 1.58, 0.53], [2.02, 6.04, 1.35], [0.67, 3.81, 1.97], [0.67, 0.52, 23.27], [2.02, 2.74, 23.89], [0.67, 4.87, 24.7], [0.67, 8.16, 0.53], [2.02, 12.62, 1.35], [0.67, 10.4, 1.97], [0.67, 7.1, 23.27], [2.02, 9.33, 23.89], [0.67, 11.45, 24.7], [3.36, 8.16, 0.53], [4.7, 12.62, 1.35], [3.36, 10.4, 1.97], [3.36, 7.1, 23.27], [4.7, 9.33, 23.89], [3.36, 11.45, 24.7], [-0.67, 8.24, 2.8], [-2.01, 12.62, 3.62], [-0.67, 10.44, 4.3], [-2.02, 8.26, 5.12], [-0.65, 12.66, 5.89], [-2.01, 10.45, 6.6], [-0.68, 8.28, 7.44], [-1.96, 12.68, 8.14], [-0.68, 10.5, 8.91], [-2.01, 8.29, 9.79], [-0.7, 12.75, 10.65], [-2.02, 10.5, 11.2], [-0.67, 8.4, 12.1], [-0.68, 11.54, 13.17], [-2.01, 7.1, 13.96], [-0.68, 9.32, 14.64], [-2.01, 11.47, 15.52], [-0.7, 7.1, 16.32], [-2.01, 9.29, 17.03], [-0.67, 11.49, 17.82], [-2.02, 7.1, 18.61], [-0.67, 9.31, 19.33], [-2.02, 11.5, 20.12], [-0.67, 7.11, 20.92], [-2.02, 9.3, 21.62], [-0.67, 11.51, 22.44], [2.02, 1.66, 2.8], [0.67, 6.04, 3.62], [2.01, 3.85, 4.3], [0.67, 1.67, 5.12], [2.01, 6.08, 5.9], [0.67, 3.87, 6.6], [2.02, 1.67, 7.43], [0.61, 6.1, 8.14], [2.01, 3.84, 8.87], [0.66, 1.71, 9.79], [2.01, 6.01, 10.21], [0.67, 3.92, 11.2], [2.01, 1.81, 12.12], [2.01, 4.65, 13.29], [0.66, 0.52, 13.96], [2.01, 2.61, 14.78], [0.66, 4.89, 15.52], [2.01, 0.5, 16.3], [0.67, 2.71, 17.03], [2.01, 4.92, 17.81], [0.68, 0.52, 18.62], [2.01, 2.73, 19.33], [0.67, 4.92, 20.12], [2.02, 0.53, 20.92], [0.67, 2.72, 21.62], [2.02, 4.93, 22.44], [2.02, 8.24, 2.8], [0.68, 12.62, 3.62], [2.01, 10.43, 4.31], [0.67, 8.26, 5.12], [2.01, 12.65, 5.92], [0.67, 10.45, 6.62], [2.01, 8.27, 7.45], [0.68, 12.69, 8.26], [2.01, 10.5, 8.92], [0.67, 8.32, 9.79], [2.01, 12.75, 10.66], [0.62, 10.57, 11.16], [2.01, 8.83, 12.31], [2.01, 11.56, 13.17], [0.64, 7.13, 14.04], [2.01, 9.35, 14.77], [0.66, 11.5, 15.47], [2.01, 7.12, 16.31], [0.66, 9.3, 17.02], [2.01, 11.49, 17.81], [0.67, 7.11, 18.6], [2.01, 9.31, 19.33], [0.67, 11.5, 20.12], [2.02, 7.11, 20.92], [0.67, 9.3, 21.62], [2.02, 11.52, 22.44], [4.7, 8.24, 2.8], [3.35, 12.62, 3.62], [4.7, 10.44, 4.3], [3.36, 8.26, 5.12], [4.68, 12.66, 5.89], [3.36, 10.45, 6.62], [4.71, 8.28, 7.44], [3.35, 12.68, 8.26], [4.7, 10.49, 8.91], [3.35, 8.32, 9.79], [4.73, 12.75, 10.65], [3.41, 10.57, 11.16], [4.7, 8.4, 12.1], [4.71, 11.53, 13.17], [3.38, 7.13, 14.04], [4.71, 9.32, 14.64], [3.37, 11.5, 15.47], [4.72, 7.1, 16.32], [3.37, 9.3, 17.02], [4.7, 11.49, 17.82], [3.36, 7.11, 18.6], [4.7, 9.31, 19.33], [3.36, 11.5, 20.12], [4.7, 7.11, 20.92], [3.36, 9.3, 21.62], [4.7, 11.51, 22.44], [2.02, 6.62, 12.24]]}, "run_times": ["search for forms and paths on the learned potential PET-MAD, 18 runs (107 to 129 atoms): 2 to 1,199 s each on 8 vCPUs (AMD EPYC, Intel Xeon).", "search for forms and paths on the learned potential PET-MAD, 2 runs (127 to 129 atoms): 975 to 1,877 s each on 16 vCPUs (AMD EPYC).", "force constants on the learned potential PET-MAD, from which DFT's optimiser starts, 12 runs (127 to 129 atoms): 44 to 139 s each on 8 vCPUs (AMD EPYC, Intel Xeon).", "r²SCAN relaxations of forms, paths and saddles in the DFT code, 16 runs (127 to 129 atoms): 13 to 102 s each on one H100.", "r²SCAN single point, with a search for lower electronic states, in the DFT code, 22 runs (107 to 129 atoms): 34 to 56 s each on one H100.", "PBEsol stresses of the perfect crystal, for its lattice, in the DFT code (1 atoms): 6 s on 16 vCPUs (AMD EPYC).", "PBEsol single point, with a search for lower electronic states, in the DFT code, 9 runs (127 to 129 atoms): 21 to 27 s each on one H100.", "RPBE stresses of the perfect crystal, for its lattice, in the DFT code (1 atoms): 5 s on 16 vCPUs (AMD EPYC).", "RPBE single point, with a search for lower electronic states, in the DFT code, 9 runs (127 to 129 atoms): 23 to 28 s each on one H100.", "r²SCAN single point, with a search for lower electronic states, in the DFT code, 2 runs (108 to 128 atoms): 39 to 41 s each on one H200.", "PBEsol single point, with a search for lower electronic states, in the DFT code (128 atoms): 24 s on one H200.", "RPBE single point, with a search for lower electronic states, in the DFT code (128 atoms): 21 s on one H200.", "r²SCAN relaxations of forms, paths and saddles in the DFT code, 4 runs (107 to 108 atoms): 261 to 552 s each on 8 vCPUs (AMD EPYC, Intel Xeon).", "PBEsol single point, with a search for lower electronic states, in the DFT code, 4 runs (107 to 108 atoms): 139 to 1,572 s each on 8 vCPUs (AMD EPYC, AMD EPYC 9755, Intel Xeon).", "RPBE single point, with a search for lower electronic states, in the DFT code, 4 runs (107 to 108 atoms): 259 to 553 s each on 8 vCPUs (AMD EPYC, Intel Xeon)."]}